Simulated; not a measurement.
{"material": "Pnma BaCl₂(001) on P2₁/m In₆S₇(001)", "family": "junctions of semiconductors and insulators", "design": {"substrate": "In6S7", "film": "BaCl2", "fit": 1}, "method": "One abrupt interface between two stoichiometric slabs in vacuum, at 0 K, with the film strained to the substrate. Indices are on the axes of each space group's standard setting. Each crystal was relaxed beforehand in r²SCAN+rVV10 in VASP. The learned potential PET-MAD ranked its faces and endings, and with D3 chose the arrangement, and but for magnetic metals and some other magnets set the film's thinning and inner displacements and each slab's far face, which DFT holds as they are. r²SCAN+rVV10 in our DFT code (PAW, 480 eV, dipole correction) relaxed up to 6 Å on each side of the interface, and the same atoms of each slab alone, for up to three pairs of endings. The values are those of the pair with the highest work of separation less the cost of its two cuts, which is the potential's less what the bare slabs gain in DFT. Band edges are those of the unstrained bulk crystals in HSE06, plus any spin–orbit shift from r²SCAN in VASP, lined up by the atoms' potentials in each slab's middle, and followed to the interface along any field there.", "check_against_measurements": {"summary": "The valence offsets were compared with published measurements on 103 pairs, whatever face was measured, and the conduction offsets on 40, many of them derived from measured gaps. They were 0.91 and 0.93 eV off (root mean square). Half of the valence offsets were within 0.38 eV, but 19 missed by over 1 eV, and the worst by 3.9 eV. Sorted afterwards, those with a face that is said to be made neutral by a partly filled plane, or with a warning of a field, did no better than predicting no change, and those with a gap of over 6 eV were about 1.2 eV off. The work and the dipole are unchecked. About a fifth of the library was added after this comparison: most of its magnets, ordered alloys and semimetals, every crystal of over 24 atoms, and those with Pr, Nd or a noble gas.", "properties": {"valence offset": {"bar": "missed, with a mean error in a change of 0.92 eV, against a bar of 0.35 and 1.76 for predicting no change", "least_change_taken_as_resolved": "0.95 eV"}, "conduction offset": {"bar": "missed, with a mean error in a change of 0.70 eV, against a bar of 0.35 and 1.42 for predicting no change", "least_change_taken_as_resolved": "0.95 eV"}}}, "warnings": ["Only those faces of In₆S₇ that have small cells were tried, so it may have one of lower energy.", "Nothing tests how far the two crystals would react in time, or whether this interface could be grown. Other faces, endings or oxygen contents can give very different values."], "caution": "Some of these results are doubtful; see the notes after them.", "substrate": {"formula": "In6S7", "space_group": "P2_1/m", "lattice_lengths_A": [9.13, 3.886, 17.212], "face": "(001)", "cells_in_the_ending": 1, "outer_planes_before_relaxing": "S, In at 0.9 Å, S at 1.6 Å, In at 2.1 Å (the cut goes through a plane of S₂, and leaves it partly filled, with S)", "on_the_relaxed_bare_face": "each element's outermost atom lies at a depth of 0.0 Å for S and 1.0 Å for In", "hse06_gap_eV": 0.71, "r2scan_rvv10_gap_without_spin_orbit_coupling_eV": 0.34, "spin_orbit_coupling_included": true, "bare_ionisation_energy_eV": 5.51, "bare_electron_affinity_eV": 4.81}, "film": {"formula": "BaCl2", "space_group": "Pnma", "lattice_lengths_A": [7.823, 4.708, 9.422], "face": "(001)", "cells_in_the_ending": 1, "outer_planes_before_relaxing": "Cl, Ba at 0.5 Å, Cl at 1.0 Å, Cl at 2.3 Å", "on_the_relaxed_bare_face": "each element's outermost atom lies at a depth of 0.0 Å for Cl and 0.7 Å for Ba", "note": "The lattice lengths are the unstrained crystal's, and the bare levels the strained film's.", "hse06_gap_eV": 6.25, "r2scan_rvv10_gap_without_spin_orbit_coupling_eV": 5.46, "spin_orbit_coupling_included": true, "bare_ionisation_energy_eV": 7.24, "bare_electron_affinity_eV": 0.99}, "fit": "2 cells of BaCl₂(001) on 2 of In₆S₇(001), with [100] along [010], in 71.0 Å² and 152 atoms; the film is strained by −0.7% and −3.0% in the plane and +1.8% along its normal", "values": {"valence_offset_eV": -2.15, "conduction_offset_eV": 3.4, "work_of_separation_J_per_m2": 0.31, "shortest_distance_across_A": 2.73, "interface_dipole_eV": -0.42, "alignment": "straddling (type I), with the lower conduction edge in In₆S₇ and the higher valence edge in In₆S₇"}, "standard_errors": {}, "definitions": {"valence_offset_eV": "The film's valence edge less the substrate's.", "conduction_offset_eV": "The film's conduction edge less the substrate's.", "work_of_separation_J_per_m2": "The energy to part the interface into two relaxed slabs, with the film still strained.", "shortest_distance_across_A": "The shortest distance between an atom of the substrate and one of the film.", "interface_dipole_eV": "How far joining raises the film's levels against the substrate's, from where a common vacuum level puts them."}, "search": ["the learned potential PET-MAD, with D3's dispersion, relaxed 32 placings, and has a work of separation of 0.31 J/m² for this one", "In₆S₇ ends, before relaxing and in one cell of its face, in S, In at 0.9 Å, S at 1.6 Å, In at 2.1 Å (the cut goes through a plane of S₂, and leaves it partly filled, with S)", "BaCl₂ ends, before relaxing and in one cell of its face, in Cl, Ba at 0.5 Å, Cl at 1.0 Å, Cl at 2.3 Å"], "other_endings": [], "bonding": "shortest distance across 2.73 Å (Cl–In, the film's atom first); contacts within 1.17 times their covalent radii and 0.7 Å of both atoms' shortest: Cl–In 1.4 per nm² at 2.73 Å, Ba–S 2.8 per nm² at 3.11–3.67 Å", "structure": {"cell_A": [[7.772, 0.0, 0.0], [0.0, 9.13, 0.0], [0.0, 0.0, 67.2]], "symbols": "S In S In S In S In S In S S In In S S In S In S In S In S In S S In S In S In S In S In S S In In S S In S In S In S In S In S S In S In S In S In S In S S In In S S In S In S In S In S In S S In S In S In S In S In S S In In S S In S In S In S In S In S Cl Ba Cl Cl Ba Cl Cl Ba Cl Cl Ba Cl Cl Ba Cl Cl Ba Cl Cl Ba Cl Cl Ba Cl Cl Ba Cl Cl Ba Cl Cl Ba Cl Cl Ba Cl Cl Ba Cl Cl Ba Cl Cl Ba Cl Cl Ba Cl", "substrate_atoms": 104, "positions_from_the_learned_potential_A": [[2.91, 2.04, 7.0], [0.97, 0.6, 8.02], [2.91, 8.0, 8.22], [2.91, 3.39, 9.13], [0.97, 2.06, 10.15], [2.91, 6.07, 9.84], [0.97, 6.82, 11.31], [2.93, 0.19, 11.68], [2.91, 3.96, 12.69], [0.97, 5.42, 13.53], [0.97, 1.02, 13.76], [2.91, 7.01, 14.74], [2.91, 2.48, 14.76], [0.97, 8.68, 15.82], [0.97, 4.15, 15.84], [2.91, 1.0, 16.81], [2.91, 5.74, 17.05], [0.97, 7.19, 17.88], [0.97, 1.53, 19.08], [2.91, 4.17, 19.11], [0.97, 5.01, 20.53], [2.91, 8.97, 20.75], [0.97, 7.53, 21.66], [0.97, 2.98, 22.18], [2.91, 1.3, 22.92], [2.91, 5.83, 23.61], [0.97, 8.88, 23.81], [0.97, 4.28, 24.49], [2.91, 2.59, 25.24], [2.91, 7.18, 25.76], [0.97, 5.73, 26.67], [2.91, 0.56, 26.89], [0.97, 1.4, 28.3], [2.91, 4.05, 28.34], [2.91, 7.52, 29.53], [0.97, 8.97, 30.37], [0.97, 4.58, 30.6], [2.91, 1.43, 31.58], [2.91, 6.03, 31.6], [0.97, 3.1, 32.66], [0.97, 7.7, 32.68], [2.91, 4.55, 33.66], [2.91, 0.16, 33.89], [0.97, 1.61, 34.73], [1.01, 5.46, 35.65], [2.9, 7.9, 36.13], [0.96, 8.66, 37.62], [2.9, 3.73, 37.28], [0.99, 2.27, 38.06], [0.95, 6.84, 39.4], [2.97, 5.06, 39.63], [0.9, 3.54, 40.25], [6.79, 2.04, 7.0], [4.85, 0.6, 8.02], [6.79, 8.0, 8.22], [6.8, 3.39, 9.13], [4.85, 2.06, 10.15], [6.8, 6.07, 9.84], [4.85, 6.82, 11.31], [6.81, 0.19, 11.68], [6.8, 3.96, 12.69], [4.86, 5.42, 13.53], [4.86, 1.02, 13.76], [6.8, 7.01, 14.74], [6.8, 2.48, 14.76], [4.86, 8.68, 15.82], [4.86, 4.15, 15.84], [6.8, 1.0, 16.81], [6.8, 5.74, 17.05], [4.86, 7.19, 17.88], [4.86, 1.53, 19.08], [6.8, 4.17, 19.11], [4.86, 5.01, 20.53], [6.8, 8.97, 20.75], [4.86, 7.53, 21.66], [4.86, 2.98, 22.18], [6.8, 1.3, 22.92], [6.8, 5.83, 23.61], [4.86, 8.88, 23.81], [4.86, 4.28, 24.49], [6.8, 2.59, 25.24], [6.8, 7.18, 25.76], [4.86, 5.73, 26.67], [6.8, 0.56, 26.89], [4.86, 1.4, 28.3], [6.8, 4.05, 28.34], [6.8, 7.52, 29.53], [4.86, 8.97, 30.37], [4.86, 4.58, 30.6], [6.8, 1.43, 31.58], [6.8, 6.03, 31.6], [4.86, 3.1, 32.66], [4.86, 7.7, 32.68], [6.8, 4.55, 33.66], [6.8, 0.16, 33.89], [4.86, 1.61, 34.73], [4.86, 5.48, 35.69], [6.8, 7.9, 36.14], [4.85, 8.71, 37.57], [6.81, 3.66, 37.16], [4.85, 2.29, 38.13], [4.86, 6.81, 39.23], [6.75, 5.08, 39.32], [4.94, 3.51, 40.3], [7.02, 5.52, 60.2], [5.2, 3.24, 59.52], [2.13, 3.24, 59.44], [4.28, 5.52, 57.81], [1.24, 5.52, 57.51], [6.85, 3.24, 56.89], [2.96, 3.24, 55.41], [5.15, 5.53, 54.92], [0.45, 5.52, 54.42], [5.99, 3.24, 53.07], [1.29, 3.23, 52.58], [3.47, 5.51, 52.11], [7.36, 5.51, 50.59], [5.17, 3.23, 50.12], [2.1, 3.24, 49.63], [4.33, 5.53, 48.27], [1.27, 5.53, 47.78], [6.88, 3.26, 47.29], [2.96, 3.26, 45.9], [5.17, 5.58, 45.27], [0.43, 5.67, 44.84], [5.97, 3.26, 43.5], [1.25, 3.21, 43.33], [3.09, 5.56, 42.36], [7.02, 0.96, 60.2], [5.2, 7.8, 59.52], [2.13, 7.8, 59.44], [4.28, 0.96, 57.81], [1.24, 0.96, 57.51], [6.85, 7.8, 56.89], [2.96, 7.8, 55.41], [5.15, 0.96, 54.92], [0.45, 0.96, 54.42], [5.99, 7.8, 53.07], [1.29, 7.8, 52.58], [3.47, 0.94, 52.11], [7.36, 0.95, 50.59], [5.17, 7.8, 50.12], [2.1, 7.81, 49.63], [4.33, 0.96, 48.27], [1.27, 0.97, 47.78], [6.83, 7.79, 47.33], [2.94, 7.78, 45.74], [5.06, 0.9, 45.17], [0.34, 0.82, 44.89], [5.92, 7.77, 43.17], [1.19, 7.84, 42.87], [3.13, 0.97, 42.54]], "relaxed_positions_A": [[2.91, 2.04, 7.0], [0.97, 0.6, 8.02], [2.91, 8.0, 8.22], [2.91, 3.39, 9.13], [0.97, 2.06, 10.15], [2.91, 6.07, 9.84], [0.97, 6.82, 11.31], [2.93, 0.19, 11.68], [2.91, 3.96, 12.69], [0.97, 5.42, 13.53], [0.97, 1.02, 13.76], [2.91, 7.01, 14.74], [2.91, 2.48, 14.76], [0.97, 8.68, 15.82], [0.97, 4.15, 15.84], [2.91, 1.0, 16.81], [2.91, 5.74, 17.05], [0.97, 7.19, 17.88], [0.97, 1.53, 19.08], [2.91, 4.17, 19.11], [0.97, 5.01, 20.53], [2.91, 8.97, 20.75], [0.97, 7.53, 21.66], [0.97, 2.98, 22.18], [2.91, 1.3, 22.92], [2.91, 5.83, 23.61], [0.97, 8.88, 23.81], [0.97, 4.28, 24.49], [2.91, 2.59, 25.24], [2.91, 7.18, 25.76], [0.97, 5.73, 26.67], [2.91, 0.56, 26.89], [0.97, 1.4, 28.3], [2.91, 4.05, 28.34], [2.91, 7.52, 29.53], [0.97, 8.97, 30.37], [0.97, 4.58, 30.6], [2.91, 1.43, 31.58], [2.91, 6.03, 31.6], [0.97, 3.1, 32.66], [0.97, 7.7, 32.68], [2.91, 4.55, 33.66], [2.91, 0.16, 33.89], [0.97, 1.61, 34.73], [0.99, 5.42, 35.7], [2.9, 7.89, 36.1], [0.97, 8.61, 37.61], [2.9, 3.67, 37.3], [0.98, 2.23, 38.1], [0.95, 6.78, 39.37], [2.96, 5.01, 39.66], [0.9, 3.5, 40.29], [6.79, 2.04, 7.0], [4.85, 0.6, 8.02], [6.79, 8.0, 8.22], [6.8, 3.39, 9.13], [4.85, 2.06, 10.15], [6.8, 6.07, 9.84], [4.85, 6.82, 11.31], [6.81, 0.19, 11.68], [6.8, 3.96, 12.69], [4.86, 5.42, 13.53], [4.86, 1.02, 13.76], [6.8, 7.01, 14.74], [6.8, 2.48, 14.76], [4.86, 8.68, 15.82], [4.86, 4.15, 15.84], [6.8, 1.0, 16.81], [6.8, 5.74, 17.05], [4.86, 7.19, 17.88], [4.86, 1.53, 19.08], [6.8, 4.17, 19.11], [4.86, 5.01, 20.53], [6.8, 8.97, 20.75], [4.86, 7.53, 21.66], [4.86, 2.98, 22.18], [6.8, 1.3, 22.92], [6.8, 5.83, 23.61], [4.86, 8.88, 23.81], [4.86, 4.28, 24.49], [6.8, 2.59, 25.24], [6.8, 7.18, 25.76], [4.86, 5.73, 26.67], [6.8, 0.56, 26.89], [4.86, 1.4, 28.3], [6.8, 4.05, 28.34], [6.8, 7.52, 29.53], [4.86, 8.97, 30.37], [4.86, 4.58, 30.6], [6.8, 1.43, 31.58], [6.8, 6.03, 31.6], [4.86, 3.1, 32.66], [4.86, 7.7, 32.68], [6.8, 4.55, 33.66], [6.8, 0.16, 33.89], [4.86, 1.61, 34.73], [4.84, 5.46, 35.76], [6.8, 7.9, 36.1], [4.85, 8.68, 37.56], [6.81, 3.6, 37.17], [4.84, 2.26, 38.16], [4.85, 6.74, 39.17], [6.75, 5.02, 39.34], [4.93, 3.48, 40.33], [7.04, 5.53, 60.19], [5.22, 3.25, 59.51], [2.14, 3.25, 59.43], [4.29, 5.53, 57.8], [1.26, 5.53, 57.5], [6.86, 3.25, 56.87], [2.97, 3.25, 55.4], [5.17, 5.54, 54.9], [0.46, 5.53, 54.41], [6.0, 3.24, 53.06], [1.3, 3.24, 52.57], [3.49, 5.52, 52.09], [7.37, 5.52, 50.58], [5.19, 3.24, 50.11], [2.12, 3.25, 49.61], [4.35, 5.53, 48.26], [1.28, 5.54, 47.77], [6.9, 3.28, 47.26], [2.97, 3.27, 45.91], [5.19, 5.6, 45.29], [0.44, 5.69, 44.83], [5.97, 3.29, 43.5], [1.26, 3.22, 43.37], [3.08, 5.57, 42.33], [7.04, 0.96, 60.19], [5.22, 7.81, 59.51], [2.14, 7.81, 59.43], [4.29, 0.97, 57.8], [1.26, 0.96, 57.5], [6.86, 7.81, 56.87], [2.97, 7.81, 55.4], [5.17, 0.97, 54.9], [0.46, 0.97, 54.41], [6.0, 7.81, 53.06], [1.3, 7.8, 52.57], [3.49, 0.95, 52.09], [7.37, 0.96, 50.58], [5.19, 7.81, 50.11], [2.12, 7.81, 49.61], [4.35, 0.97, 48.26], [1.28, 0.98, 47.77], [6.84, 7.8, 47.32], [2.96, 7.8, 45.74], [5.07, 0.91, 45.17], [0.34, 0.82, 44.88], [5.91, 7.77, 43.17], [1.19, 7.86, 42.87], [3.13, 0.99, 42.54]], "largest_force_eV_per_A": 0.037}, "notes_on_the_results": {"warnings": ["In₆S₇'s bare levels, and so the dipole, are those of its partly filled plane, and may be far from a real surface's. So may the line-up, where the crystals hardly bond."]}, "run_times": ["structure search with the learned potential PET-MAD and D3 (152 atoms): 268 s on 16 vCPUs (Intel Xeon).", "r²SCAN+rVV10 potentials and edges of a bulk crystal in our DFT code, 2 runs (12 to 26 atoms): 4 to 20 s each on 16 vCPUs (AMD EPYC).", "HSE06 band edges of a bulk crystal in our DFT code (26 atoms): 10 s on 60 vCPUs (AMD EPYC).", "HSE06 band edges of a bulk crystal in our DFT code (12 atoms): 7 s on 16 vCPUs (AMD EPYC).", "r²SCAN+rVV10 relaxation of a slab in our DFT code, 3 runs (48 to 152 atoms): 37 to 574 s each on 16 vCPUs (AMD EPYC, Intel Xeon).", "r²SCAN+rVV10 single point of a slab in our DFT code, 3 runs (48 to 152 atoms): 41 to 356 s each on 16 vCPUs (Intel Xeon)."]}